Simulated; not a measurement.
{"material": "R-3m Bi₂Se₃(0001) on P-31m BaSb₂O₆(11-20)", "family": "junctions of semiconductors and insulators", "design": {"substrate": "BaSb2O6", "film": "Bi2Se3", "fit": 1}, "method": "One abrupt interface between two stoichiometric slabs in vacuum, at 0 K, with the film strained to the substrate. Indices are on the axes of each space group's standard setting. Each crystal was relaxed beforehand in r²SCAN+rVV10 in VASP. The learned potential PET-MAD ranked its faces and endings, and with D3 chose the arrangement, and but for magnetic metals and some other magnets set the film's thinning and inner displacements and each slab's far face, which DFT holds as they are. r²SCAN+rVV10 in our DFT code (PAW, 480 eV, dipole correction) relaxed up to 6 Å on each side of the interface, and the same atoms of each slab alone, for up to three pairs of endings. The values are those of the pair with the highest work of separation less the cost of its two cuts, which is the potential's less what the bare slabs gain in DFT. Band edges are those of the unstrained bulk crystals in HSE06, plus any spin–orbit shift, lined up by the atoms' potentials in each slab's middle, and followed to the interface along any field there. The spin–orbit shifts of Bi₂Se₃ are HSE06's own, on that build. They're how far the whole zone's edges move, against the mean potential, when the coupling is turned on. The spin–orbit shifts of BaSb₂O₆ are from r²SCAN in VASP.", "check_against_measurements": {"summary": "The valence offsets were compared with published measurements on 103 pairs, whatever face was measured, and the conduction offsets on 40, many of them derived from measured gaps. They were 0.91 and 0.93 eV off (root mean square). Half of the valence offsets were within 0.38 eV, but 19 missed by over 1 eV, and the worst by 3.9 eV. Sorted afterwards, those with a face that is said to be made neutral by a partly filled plane, or with a warning of a field, did no better than predicting no change, and those with a gap of over 6 eV were about 1.2 eV off. The work and the dipole are unchecked. About a fifth of the library was added after this comparison: most of its magnets, ordered alloys and semimetals, every crystal of over 24 atoms, and those with Pr, Nd or a noble gas.", "properties": {"valence offset": {"bar": "missed, with a mean error in a change of 0.92 eV, against a bar of 0.35 and 1.76 for predicting no change", "least_change_taken_as_resolved": "0.95 eV"}, "conduction offset": {"bar": "missed, with a mean error in a change of 0.70 eV, against a bar of 0.35 and 1.42 for predicting no change", "least_change_taken_as_resolved": "0.95 eV"}}}, "known_limit": "Our DFT code often warns that a k-mesh, which is shifted off Γ, lacks the crystal's symmetry. For 107 bulk crystals with that warning, the HSE06 gaps were within 0.1 eV of VASP's. Its effect on the slabs is untested.", "warnings": ["Nothing tests how far the two crystals would react in time, or whether this interface could be grown. Other faces, endings or oxygen contents can give very different values."], "caution": "Some of these results are doubtful; see the notes after them.", "substrate": {"formula": "BaSb2O6", "space_group": "P-31m", "lattice_lengths_A": [5.313, 5.313, 5.758], "face": "(11-20)", "cells_in_the_ending": 1, "outer_planes_before_relaxing": "O₂, O at 0.4 Å, BaSb₂ at 1.0 Å, O at 1.6 Å", "on_the_relaxed_bare_face": "each element's outermost atom lies at a depth of 0.0 Å for O, 1.0 Å for Ba and 1.1 Å for Sb", "hse06_gap_eV": 4.86, "r2scan_rvv10_gap_without_spin_orbit_coupling_eV": 3.77, "spin_orbit_coupling_included": true, "bare_ionisation_energy_eV": 8.59, "bare_electron_affinity_eV": 3.73}, "film": {"formula": "Bi2Se3", "space_group": "R-3m", "lattice_lengths_A": [4.148, 4.148, 29.205], "face": "(0001)", "cells_in_the_ending": 1, "outer_planes_before_relaxing": "Se, Bi at 1.6 Å", "on_the_relaxed_bare_face": "each element's outermost atom lies at a depth of 0.0 Å for Se and 1.5 Å for Bi", "note": "The lattice lengths are the unstrained crystal's, and the bare levels the strained film's.", "hse06_gap_eV": null, "r2scan_rvv10_gap_without_spin_orbit_coupling_eV": 0.57, "spin_orbit_coupling_included": true, "bare_ionisation_energy_eV": null, "bare_electron_affinity_eV": null}, "fit": "7 cells of Bi₂Se₃(0001) on 2 of BaSb₂O₆(11-20), with [5-4-10] along [1-101], in 106.0 Å² and 231 atoms; the film is strained by +5.0% and −3.2% in the plane and −0.6% along its normal", "values": {"valence_offset_eV": null, "conduction_offset_eV": null, "work_of_separation_J_per_m2": 0.29, "shortest_distance_across_A": 2.8, "interface_dipole_eV": -0.13, "alignment": null}, "standard_errors": {}, "definitions": {"valence_offset_eV": "The film's valence edge less the substrate's.", "conduction_offset_eV": "The film's conduction edge less the substrate's.", "work_of_separation_J_per_m2": "The energy to part the interface into two relaxed slabs, with the film still strained.", "shortest_distance_across_A": "The shortest distance between an atom of the substrate and one of the film.", "interface_dipole_eV": "How far joining raises the film's levels against the substrate's, from where a common vacuum level puts them."}, "search": ["the learned potential PET-MAD, with D3's dispersion, relaxed 32 placings, and has a work of separation of 0.30 J/m² for this one", "BaSb₂O₆ ends, before relaxing and in one cell of its face, in O₂, O at 0.4 Å, BaSb₂ at 1.0 Å, O at 1.6 Å", "Bi₂Se₃ ends, before relaxing and in one cell of its face, in Se, Bi at 1.6 Å"], "other_endings": [], "bonding": "shortest distance across 2.80 Å (Se–O, the film's atom first); contacts within 1.17 times their covalent radii and 0.7 Å of both atoms' shortest: Se–Ba 1.9 per nm² at 3.49–3.82 Å", "structure": {"cell_A": [[5.758, 9.203, 0.0], [-5.758, 9.203, 0.0], [0.0, 0.0, 60.48]], "symbols": "O O O Ba Sb Sb O O O O O O Ba Sb Sb O O O O O O Ba Sb Sb O O O O O O Ba Sb Sb O O O O O O Ba Sb Sb O O O O O O Ba Sb Sb O O O O O O Ba Sb Sb O O O O O O Ba Sb Sb O O O O O O Ba Sb Sb O O O O O O Ba Sb Sb O O O O O O Ba Sb Sb O O O O O O Ba Sb Sb O O O O O O Ba Sb Sb O O O O O O Ba Sb Sb O O O Se Bi Se Bi Se Se Bi Se Bi Se Se Bi Se Bi Se Se Bi Se Bi Se Se Bi Se Bi Se Se Bi Se Bi Se Se Bi Se Bi Se Se Bi Se Bi Se Se Bi Se Bi Se Se Bi Se Bi Se Se Bi Se Bi Se Se Bi Se Bi Se Se Bi Se Bi Se Se Bi Se Bi Se Se Bi Se Bi Se Se Bi Se Bi Se Se Bi Se Bi Se Se Bi Se Bi Se Se Bi Se Bi Se Se Bi Se Bi Se Se Bi Se Bi Se", "substrate_atoms": 126, "positions_from_the_learned_potential_A": [[-1.78, 10.97, 7.03], [3.97, 7.44, 7.03], [-1.23, 13.8, 7.85], [-0.14, 9.2, 8.06], [3.29, 6.14, 8.16], [-2.46, 12.27, 8.16], [2.01, 4.6, 8.23], [1.86, 7.27, 9.09], [-3.89, 11.14, 9.09], [-1.61, 15.61, 9.9], [-1.61, 12.0, 9.9], [3.99, 9.2, 10.15], [0.18, 4.6, 10.58], [-2.88, 10.74, 10.79], [2.88, 7.66, 10.78], [1.72, 9.2, 11.32], [1.75, 2.83, 11.81], [1.75, 6.38, 11.81], [-1.76, 10.97, 12.43], [4.0, 7.43, 12.43], [-1.76, 13.8, 12.84], [0.0, 9.2, 13.45], [2.88, 6.14, 13.45], [-2.88, 12.27, 13.45], [1.76, 4.6, 14.06], [1.76, 7.43, 14.47], [-4.0, 10.97, 14.47], [-1.76, 15.57, 15.09], [-1.76, 12.04, 15.09], [4.0, 9.2, 15.49], [-0.0, 4.6, 16.11], [-2.88, 10.74, 16.11], [2.88, 7.67, 16.11], [1.76, 9.2, 16.72], [1.76, 2.83, 17.13], [1.76, 6.37, 17.13], [-1.76, 10.97, 17.74], [4.0, 7.43, 17.74], [-1.76, 13.8, 18.15], [-0.0, 9.2, 18.76], [2.88, 6.14, 18.76], [-2.88, 12.27, 18.76], [1.76, 4.6, 19.38], [1.86, 7.55, 19.73], [-3.9, 10.86, 19.74], [-1.74, 15.57, 20.42], [-1.73, 12.04, 20.4], [4.12, 9.22, 20.98], [-0.18, 4.58, 21.66], [-2.82, 10.71, 21.4], [2.91, 7.69, 21.42], [1.8, 9.22, 22.07], [1.64, 2.74, 22.26], [1.62, 6.41, 22.22], [-1.81, 11.19, 23.08], [3.85, 7.3, 23.16], [-2.03, 13.84, 24.0], [-5.67, 9.21, 24.06], [2.39, 6.13, 24.0], [-3.27, 12.28, 23.99], [1.18, 4.57, 24.18], [1.55, 7.35, 25.11], [-3.92, 10.99, 25.15], [3.98, 10.97, 7.03], [-1.79, 7.44, 7.03], [-1.23, 4.6, 7.85], [5.62, 9.2, 8.06], [-2.46, 6.14, 8.16], [3.29, 12.27, 8.16], [2.01, 13.8, 8.23], [-3.89, 7.27, 9.09], [1.86, 11.14, 9.09], [-1.61, 6.41, 9.9], [-1.61, 2.8, 9.9], [-1.76, 9.2, 10.15], [0.18, 13.8, 10.58], [2.88, 10.74, 10.79], [-2.88, 7.66, 10.78], [-4.04, 9.2, 11.32], [1.75, 12.03, 11.81], [1.75, 15.58, 11.81], [4.0, 10.97, 12.43], [-1.76, 7.43, 12.43], [-1.76, 4.6, 12.84], [-0.0, 18.41, 13.45], [-2.88, 6.14, 13.45], [2.88, 12.27, 13.45], [1.76, 13.8, 14.06], [-4.0, 7.43, 14.47], [1.76, 10.97, 14.47], [-1.76, 6.37, 15.09], [-1.76, 2.83, 15.09], [-1.76, 9.2, 15.49], [0.0, 13.8, 16.11], [2.88, 10.74, 16.11], [-2.88, 7.67, 16.11], [-4.0, 9.2, 16.72], [1.76, 12.04, 17.13], [1.76, 15.57, 17.13], [4.0, 10.97, 17.74], [-1.76, 7.43, 17.74], [-1.76, 4.6, 18.15], [0.0, 18.41, 18.76], [-2.88, 6.14, 18.76], [2.88, 12.27, 18.76], [1.76, 13.8, 19.38], [-3.91, 7.51, 19.77], [1.84, 10.9, 19.77], [-1.74, 6.35, 20.41], [-1.74, 2.84, 20.41], [-1.63, 9.18, 20.96], [-0.17, 13.79, 21.65], [2.92, 10.76, 21.45], [-2.83, 7.65, 21.44], [-3.93, 9.19, 22.08], [1.67, 12.04, 22.33], [1.64, 15.59, 22.31], [3.93, 11.14, 23.16], [-1.85, 7.26, 23.14], [-1.99, 4.61, 23.96], [0.02, 9.23, 24.1], [-3.28, 6.14, 24.07], [2.5, 12.26, 24.11], [1.27, 13.8, 24.44], [-4.03, 7.44, 25.15], [1.72, 10.92, 25.13], [-2.12, 9.25, 53.45], [-2.98, 11.47, 51.93], [-0.58, 11.08, 50.01], [-1.47, 13.32, 48.12], [-3.15, 11.59, 46.58], [-0.58, 11.07, 43.83], [-1.44, 13.29, 42.29], [-3.1, 11.55, 40.36], [-0.65, 11.13, 38.44], [-1.51, 13.34, 36.9], [-3.05, 11.51, 34.15], [-0.61, 11.1, 32.61], [-1.51, 13.3, 30.69], [-3.23, 11.62, 28.77], [-0.84, 11.21, 27.22], [1.18, 6.62, 53.45], [0.31, 8.84, 51.93], [2.72, 8.45, 50.01], [1.82, 10.69, 48.12], [0.14, 8.96, 46.58], [2.71, 8.44, 43.83], [1.85, 10.66, 42.29], [0.19, 8.92, 40.36], [2.64, 8.5, 38.44], [1.78, 10.71, 36.9], [0.24, 8.88, 34.15], [2.68, 8.47, 32.61], [1.7, 10.74, 30.75], [0.09, 9.0, 28.8], [2.61, 8.65, 27.35], [-2.94, 5.3, 53.45], [-3.8, 7.53, 51.93], [-1.4, 7.13, 50.01], [-2.3, 9.37, 48.12], [-3.98, 7.64, 46.58], [-1.41, 7.13, 43.83], [-2.26, 9.35, 42.29], [-3.92, 7.6, 40.36], [-1.47, 7.18, 38.44], [-2.33, 9.4, 36.9], [-3.87, 7.57, 34.15], [-1.44, 7.15, 32.61], [-2.33, 9.36, 30.68], [-4.08, 7.64, 28.75], [-1.57, 7.29, 27.24], [0.35, 2.67, 53.45], [-0.51, 4.9, 51.93], [1.89, 4.5, 50.01], [0.99, 6.74, 48.12], [-0.69, 5.01, 46.58], [1.88, 4.5, 43.83], [1.03, 6.72, 42.29], [-0.63, 4.97, 40.36], [1.82, 4.55, 38.44], [0.96, 6.77, 36.9], [-0.58, 4.94, 34.15], [1.85, 4.53, 32.61], [0.93, 6.8, 30.74], [-0.73, 5.08, 28.78], [1.74, 4.68, 27.32], [2.0, 10.56, 53.45], [1.14, 12.78, 51.93], [3.54, 12.39, 50.01], [-3.12, 5.43, 48.12], [0.96, 12.9, 46.58], [3.53, 12.39, 43.83], [-3.08, 5.4, 42.29], [1.01, 12.86, 40.36], [3.46, 12.44, 38.44], [-3.15, 5.45, 36.9], [1.06, 12.83, 34.15], [3.5, 12.41, 32.61], [-3.17, 5.43, 30.68], [0.85, 12.94, 28.71], [3.36, 12.56, 27.29], [-0.47, 17.14, 53.45], [4.43, 10.15, 51.93], [-4.69, 9.76, 50.01], [0.17, 2.8, 48.12], [4.25, 10.27, 46.58], [-4.7, 9.76, 43.83], [0.21, 2.77, 42.29], [4.3, 10.23, 40.36], [-4.77, 9.81, 38.44], [0.14, 2.82, 36.9], [4.35, 10.2, 34.15], [-4.73, 9.78, 32.61], [0.18, 2.87, 30.76], [4.12, 10.33, 28.93], [-5.08, 9.87, 27.42], [-1.29, 13.19, 53.45], [3.6, 6.21, 51.93], [0.25, 15.02, 50.01], [-0.65, 17.26, 48.12], [3.43, 6.33, 46.58], [0.24, 15.02, 43.83], [-0.61, 17.23, 42.29], [3.48, 6.29, 40.36], [0.17, 15.07, 38.44], [-0.69, 17.29, 36.9], [3.53, 6.25, 34.15], [0.21, 15.04, 32.61], [-0.65, 17.29, 30.74], [3.37, 6.39, 28.85], [-0.07, 15.16, 27.27]], "relaxed_positions_A": [[-1.78, 10.97, 7.03], [3.97, 7.44, 7.03], [-1.23, 13.8, 7.85], [-0.14, 9.2, 8.06], [3.29, 6.14, 8.16], [-2.46, 12.27, 8.16], [2.01, 4.6, 8.23], [1.86, 7.27, 9.09], [-3.89, 11.14, 9.09], [-1.61, 15.61, 9.9], [-1.61, 12.0, 9.9], [3.99, 9.2, 10.15], [0.18, 4.6, 10.58], [-2.88, 10.74, 10.79], [2.88, 7.66, 10.78], [1.72, 9.2, 11.32], [1.75, 2.83, 11.81], [1.75, 6.38, 11.81], [-1.76, 10.97, 12.43], [4.0, 7.43, 12.43], [-1.76, 13.8, 12.84], [0.0, 9.2, 13.45], [2.88, 6.14, 13.45], [-2.88, 12.27, 13.45], [1.76, 4.6, 14.06], [1.76, 7.43, 14.47], [-4.0, 10.97, 14.47], [-1.76, 15.57, 15.09], [-1.76, 12.04, 15.09], [4.0, 9.2, 15.49], [0.0, 4.6, 16.11], [-2.88, 10.74, 16.11], [2.88, 7.67, 16.11], [1.76, 9.2, 16.72], [1.76, 2.83, 17.13], [1.76, 6.37, 17.13], [-1.76, 10.97, 17.74], [4.0, 7.43, 17.74], [-1.76, 13.8, 18.15], [0.0, 9.2, 18.76], [2.88, 6.14, 18.76], [-2.88, 12.27, 18.76], [1.76, 4.6, 19.38], [1.86, 7.55, 19.72], [-3.9, 10.86, 19.73], [-1.75, 15.58, 20.42], [-1.73, 12.03, 20.39], [4.11, 9.22, 20.98], [-0.2, 4.58, 21.65], [-2.82, 10.72, 21.39], [2.9, 7.69, 21.41], [1.79, 9.22, 22.06], [1.64, 2.75, 22.24], [1.62, 6.41, 22.2], [-1.8, 11.2, 23.06], [3.84, 7.29, 23.15], [-2.03, 13.85, 23.98], [-5.68, 9.21, 24.04], [2.39, 6.13, 23.98], [-3.26, 12.28, 23.98], [1.19, 4.56, 24.16], [1.55, 7.34, 25.08], [-3.88, 10.99, 25.13], [3.98, 10.97, 7.03], [-1.79, 7.44, 7.03], [-1.23, 4.6, 7.85], [5.62, 9.2, 8.06], [-2.46, 6.14, 8.16], [3.29, 12.27, 8.16], [2.01, 13.8, 8.23], [-3.89, 7.27, 9.09], [1.86, 11.14, 9.09], [-1.61, 6.41, 9.9], [-1.61, 2.8, 9.9], [-1.76, 9.2, 10.15], [0.18, 13.8, 10.58], [2.88, 10.74, 10.79], [-2.88, 7.66, 10.78], [-4.04, 9.2, 11.32], [1.75, 12.03, 11.81], [1.75, 15.58, 11.81], [4.0, 10.97, 12.43], [-1.76, 7.43, 12.43], [-1.76, 4.6, 12.84], [0.0, 18.41, 13.45], [-2.88, 6.14, 13.45], [2.88, 12.27, 13.45], [1.76, 13.8, 14.06], [-4.0, 7.43, 14.47], [1.76, 10.97, 14.47], [-1.76, 6.37, 15.09], [-1.76, 2.83, 15.09], [-1.76, 9.2, 15.49], [0.0, 13.8, 16.11], [2.88, 10.74, 16.11], [-2.88, 7.67, 16.11], [-4.0, 9.2, 16.72], [1.76, 12.04, 17.13], [1.76, 15.57, 17.13], [4.0, 10.97, 17.74], [-1.76, 7.43, 17.74], [-1.76, 4.6, 18.15], [0.0, 18.41, 18.76], [-2.88, 6.14, 18.76], [2.88, 12.27, 18.76], [1.76, 13.8, 19.38], [-3.92, 7.51, 19.76], [1.84, 10.9, 19.77], [-1.75, 6.35, 20.41], [-1.74, 2.83, 20.4], [-1.63, 9.18, 20.96], [-0.19, 13.79, 21.66], [2.91, 10.75, 21.44], [-2.84, 7.65, 21.43], [-3.93, 9.19, 22.07], [1.67, 12.04, 22.3], [1.63, 15.61, 22.3], [3.92, 11.14, 23.14], [-1.85, 7.25, 23.12], [-2.0, 4.6, 23.95], [-0.01, 9.22, 24.07], [-3.28, 6.13, 24.05], [2.48, 12.26, 24.08], [1.25, 13.8, 24.38], [-3.99, 7.44, 25.14], [1.7, 10.92, 25.09], [-2.09, 9.25, 53.49], [-2.95, 11.47, 51.98], [-0.55, 11.08, 50.05], [-1.45, 13.32, 48.16], [-3.13, 11.59, 46.62], [-0.56, 11.07, 43.87], [-1.41, 13.29, 42.33], [-3.08, 11.55, 40.4], [-0.63, 11.13, 38.48], [-1.49, 13.34, 36.94], [-3.03, 11.51, 34.19], [-0.59, 11.1, 32.65], [-1.5, 13.3, 30.7], [-3.21, 11.63, 28.8], [-0.83, 11.2, 27.23], [1.2, 6.62, 53.49], [0.34, 8.84, 51.98], [2.74, 8.45, 50.05], [1.84, 10.69, 48.16], [0.16, 8.96, 46.62], [2.73, 8.44, 43.87], [1.88, 10.66, 42.33], [0.21, 8.92, 40.4], [2.66, 8.5, 38.48], [1.81, 10.71, 36.94], [0.26, 8.88, 34.19], [2.7, 8.47, 32.65], [1.71, 10.74, 30.77], [0.09, 9.0, 28.84], [2.6, 8.65, 27.35], [-2.91, 5.3, 53.49], [-3.78, 7.53, 51.98], [-1.37, 7.13, 50.05], [-2.27, 9.37, 48.16], [-3.95, 7.65, 46.62], [-1.38, 7.13, 43.87], [-2.24, 9.35, 42.33], [-3.9, 7.61, 40.4], [-1.45, 7.18, 38.48], [-2.31, 9.4, 36.94], [-3.85, 7.57, 34.19], [-1.41, 7.16, 32.65], [-2.33, 9.36, 30.7], [-4.07, 7.64, 28.74], [-1.55, 7.29, 27.25], [0.38, 2.67, 53.49], [-0.49, 4.9, 51.98], [1.92, 4.5, 50.05], [1.02, 6.74, 48.16], [-0.66, 5.02, 46.62], [1.91, 4.5, 43.87], [1.06, 6.72, 42.33], [-0.61, 4.98, 40.4], [1.84, 4.55, 38.48], [0.98, 6.77, 36.94], [-0.56, 4.94, 34.19], [1.88, 4.53, 32.65], [0.93, 6.8, 30.75], [-0.73, 5.08, 28.79], [1.73, 4.67, 27.32], [2.02, 10.56, 53.49], [1.16, 12.79, 51.98], [3.56, 12.39, 50.05], [-3.1, 5.43, 48.16], [0.98, 12.9, 46.62], [3.55, 12.39, 43.87], [-3.06, 5.4, 42.33], [1.04, 12.86, 40.4], [3.48, 12.44, 38.48], [-3.13, 5.45, 36.94], [1.08, 12.83, 34.19], [3.52, 12.42, 32.65], [-3.16, 5.43, 30.7], [0.87, 12.93, 28.73], [3.37, 12.56, 27.27], [-0.45, 17.14, 53.49], [4.45, 10.16, 51.98], [-4.66, 9.76, 50.05], [0.19, 2.8, 48.16], [4.27, 10.27, 46.62], [-4.67, 9.76, 43.87], [0.23, 2.77, 42.33], [4.33, 10.23, 40.4], [-4.74, 9.81, 38.48], [0.16, 2.82, 36.94], [4.37, 10.2, 34.19], [-4.7, 9.79, 32.65], [0.2, 2.87, 30.78], [4.14, 10.32, 28.93], [-5.07, 9.88, 27.41], [-1.27, 13.19, 53.49], [3.63, 6.21, 51.98], [0.27, 15.02, 50.05], [-0.63, 17.26, 48.16], [3.45, 6.33, 46.62], [0.26, 15.02, 43.87], [-0.59, 17.24, 42.33], [3.5, 6.29, 40.4], [0.19, 15.07, 38.48], [-0.66, 17.29, 36.94], [3.55, 6.25, 34.19], [0.23, 15.04, 32.65], [-0.64, 17.29, 30.75], [3.38, 6.38, 28.85], [-0.08, 15.15, 27.25]], "largest_force_eV_per_A": 0.05}, "notes_on_the_results": {"warnings": ["Over the whole zone, and with spin–orbit coupling, HSE06 leaves Bi₂Se₃ next to no gap, so it has no band edges to line up."], "why_null": "Values of hse06_gap_eV, bare_ionisation_energy_eV, bare_electron_affinity_eV, valence_offset_eV, conduction_offset_eV and alignment that aren't known to be sound are left out."}, "run_times": ["structure search with the learned potential PET-MAD and D3 (231 atoms): 710 s on 16 vCPUs (AMD EPYC).", "r²SCAN+rVV10 potentials and edges of a bulk crystal in our DFT code, 2 runs (5 to 9 atoms): 5 to 10 s each on 16 vCPUs (AMD EPYC, Intel Xeon).", "HSE06 band edges of a bulk crystal in our DFT code, 2 runs (5 to 9 atoms): 8 to 9 s each on 16 vCPUs (AMD EPYC).", "r²SCAN+rVV10 relaxation of a slab in our DFT code, 3 runs (105 to 231 atoms): 97 to 1,207 s each on 16 vCPUs (AMD EPYC, Intel Xeon).", "r²SCAN+rVV10 single point of a slab in our DFT code, 3 runs (105 to 231 atoms): 82 to 414 s each on 16 vCPUs (AMD EPYC, Intel Xeon).", "HSE06 band edges of BaSb₂O₆, at listed points and over the zone, in our DFT code (9 atoms): 14 s on 16 vCPUs (AMD EPYC).", "HSE06 band edges of Bi₂Se₃, at listed points and over the zone, in our DFT code (5 atoms): 15 s on 16 vCPUs (AMD EPYC).", "HSE06 band edges of Bi₂Se₃ over the zone, without and with spin–orbit coupling, each started from r²SCAN, in our DFT code (5 atoms): 351 s on 16 vCPUs (Intel Xeon)."]}